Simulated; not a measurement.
{"series": "Wet etching by water, helped by H₃PO₄, with 3 further water molecules: Si(OH)–NHSiH₃, with NHSiH₃ or OSiH₃ on the centre", "what_changes": "the number of OSiH₃ groups on the centre", "about": "These values are gathered from the members' own records, and the series may have further members that aren't given here. A pair of members is compared in the methods that have both. The methods disagree on it if two put it in opposite orders, each by more than any stated margin, and it's otherwise too close to tell if one is within that margin. Signs are counted likewise. A percentage is null where the mean size is within the margin. Agreement between methods doesn't show that they're right.", "quantities": [{"quantity": "the free-energy barrier at 25 °C, in kJ/mol, as the largest rise from the separate reactants, their complex or an intermediate", "methods_and_checks": ["Each cluster is a free molecule, whose name gives the bond that breaks after a dash, or as atoms 1 and 2 of its SMILES, and one step's rate isn't a film's etch rate. The functionals' values are def2-TZVPD single points by PySCF 2.15.1, in SMD water unless another continuum is named, on B3LYP-D4's structures, which a learned potential proposed, and with B3LYP-D4's vibrations. Any CCSD(T) is Psi4 1.11's DLPNO, with MP2's correction to the basis limit and ωB97M-V's solvation. The separate reactants are the cluster alone, and the etchant with its waters, each at 1 mol/L but for water, which is pure. Every method's barrier is along the path whose top is the lowest found by ωB97M-V, though it may start from a minimum beside that path, and every method's highest free energy is on that same path, which needn't be the lowest by the other methods. These calculations missed their check against measurements. ωB97M-V's barriers are 13 kJ/mol (17%) off on average for molecules in water, and order 49 of 53 clearly different pairs rightly, but its differences are about as far off as the measured ones are large. Against films' etch rates it's 27 kJ/mol (30%) off for Si, Ge and their compounds, and 44 (54%) too low for metals' oxides. It orders only 24 of 35 clear pairs of films rightly, and wrongly makes nitride faster than silica in dilute HF, and Ge slower than Si in H₂O₂.", "Water's own path also runs in such a bath, so a barrier above water's doesn't mean that this etchant slows the step."], "members": [{"member": "Si(NHSiH₃)₂(OH)–NHSiH₃", "note": "Associative. Its record lists a doubt.", "ωB97M-V": 54.1, "PBE0-D3(BJ)": 56.4, "r²SCAN-D4": 54.8, "LC-ωPBE-D3(BJ)": 48.6, "ωB97M-V in C-PCM": 65.9}, {"member": "Si(NHSiH₃)(OSiH₃)(OH)–NHSiH₃", "note": "Associative. Its record lists a doubt.", "ωB97M-V": 51.2, "PBE0-D3(BJ)": 51.5, "r²SCAN-D4": 47.9, "LC-ωPBE-D3(BJ)": 51.2, "ωB97M-V in C-PCM": 56.2}, {"member": "Si(OSiH₃)₂(OH)–NHSiH₃", "note": "Associative.", "ωB97M-V": 58.1, "PBE0-D3(BJ)": 60.9, "r²SCAN-D4": 58.3, "LC-ωPBE-D3(BJ)": 56.4, "ωB97M-V in C-PCM": 63.2}], "agreement": {"margin": 4.0, "all methods": {"on_each_member's_sign": {"agree": 3, "disagree": 0}, "on_each_pair's_order": {"agree": 1, "disagree": 0, "too_close_to_tell": 2}}, "PBE0-D3(BJ) against ωB97M-V": {"on_each_member's_sign": {"agree": 3, "disagree": 0}, "on_each_pair's_order": {"agree": 1, "disagree": 0, "too_close_to_tell": 2}, "mean_difference": 1.8, "mean_absolute_difference_as_percent_of_the_mean_size": 3.3, "mean_absolute_difference_in_changes_between_members_as_percent_of_their_mean_size": 36.2}, "r²SCAN-D4 against ωB97M-V": {"on_each_member's_sign": {"agree": 3, "disagree": 0}, "on_each_pair's_order": {"agree": 1, "disagree": 0, "too_close_to_tell": 2}, "mean_difference": -0.8, "mean_absolute_difference_as_percent_of_the_mean_size": 2.6, "mean_absolute_difference_in_changes_between_members_as_percent_of_their_mean_size": 58.0}, "LC-ωPBE-D3(BJ) against ωB97M-V": {"on_each_member's_sign": {"agree": 3, "disagree": 0}, "on_each_pair's_order": {"agree": 1, "disagree": 0, "too_close_to_tell": 2}, "mean_difference": -2.4, "mean_absolute_difference_as_percent_of_the_mean_size": 4.4, "mean_absolute_difference_in_changes_between_members_as_percent_of_their_mean_size": 79.7}, "ωB97M-V in C-PCM against ωB97M-V": {"on_each_member's_sign": {"agree": 3, "disagree": 0}, "on_each_pair's_order": {"agree": 1, "disagree": 0, "too_close_to_tell": 2}, "mean_difference": 7.3, "mean_absolute_difference_as_percent_of_the_mean_size": 13.4, "mean_absolute_difference_in_changes_between_members_as_percent_of_their_mean_size": 98.6}}}, {"quantity": "the path's highest free energy above the separate reactants at 25 °C, in kJ/mol", "methods_and_checks": ["Each cluster is a free molecule, whose name gives the bond that breaks after a dash, or as atoms 1 and 2 of its SMILES, and one step's rate isn't a film's etch rate. The functionals' values are def2-TZVPD single points by PySCF 2.15.1, in SMD water unless another continuum is named, on B3LYP-D4's structures, which a learned potential proposed, and with B3LYP-D4's vibrations. Any CCSD(T) is Psi4 1.11's DLPNO, with MP2's correction to the basis limit and ωB97M-V's solvation. The separate reactants are the cluster alone, and the etchant with its waters, each at 1 mol/L but for water, which is pure. Every method's barrier is along the path whose top is the lowest found by ωB97M-V, though it may start from a minimum beside that path, and every method's highest free energy is on that same path, which needn't be the lowest by the other methods. These calculations missed their check against measurements. ωB97M-V's barriers are 13 kJ/mol (17%) off on average for molecules in water, and order 49 of 53 clearly different pairs rightly, but its differences are about as far off as the measured ones are large. Against films' etch rates it's 27 kJ/mol (30%) off for Si, Ge and their compounds, and 44 (54%) too low for metals' oxides. It orders only 24 of 35 clear pairs of films rightly, and wrongly makes nitride faster than silica in dilute HF, and Ge slower than Si in H₂O₂.", "Water's own path also runs in such a bath, so a barrier above water's doesn't mean that this etchant slows the step."], "members": [{"member": "Si(NHSiH₃)₂(OH)–NHSiH₃", "ωB97M-V": 54.1, "PBE0-D3(BJ)": 56.4, "r²SCAN-D4": 54.8, "LC-ωPBE-D3(BJ)": 48.6, "ωB97M-V in C-PCM": 65.9}, {"member": "Si(NHSiH₃)(OSiH₃)(OH)–NHSiH₃", "ωB97M-V": 51.2, "PBE0-D3(BJ)": 51.5, "r²SCAN-D4": 47.9, "LC-ωPBE-D3(BJ)": 51.2, "ωB97M-V in C-PCM": 56.2}, {"member": "Si(OSiH₃)₂(OH)–NHSiH₃", "ωB97M-V": 58.1, "PBE0-D3(BJ)": 60.9, "r²SCAN-D4": 58.3, "LC-ωPBE-D3(BJ)": 56.4, "ωB97M-V in C-PCM": 63.2}], "agreement": {"margin": 4.0, "all methods": {"on_each_member's_sign": {"agree": 3, "disagree": 0}, "on_each_pair's_order": {"agree": 1, "disagree": 0, "too_close_to_tell": 2}}, "PBE0-D3(BJ) against ωB97M-V": {"on_each_member's_sign": {"agree": 3, "disagree": 0}, "on_each_pair's_order": {"agree": 1, "disagree": 0, "too_close_to_tell": 2}, "mean_difference": 1.8, "mean_absolute_difference_as_percent_of_the_mean_size": 3.3, "mean_absolute_difference_in_changes_between_members_as_percent_of_their_mean_size": 36.2}, "r²SCAN-D4 against ωB97M-V": {"on_each_member's_sign": {"agree": 3, "disagree": 0}, "on_each_pair's_order": {"agree": 1, "disagree": 0, "too_close_to_tell": 2}, "mean_difference": -0.8, "mean_absolute_difference_as_percent_of_the_mean_size": 2.6, "mean_absolute_difference_in_changes_between_members_as_percent_of_their_mean_size": 58.0}, "LC-ωPBE-D3(BJ) against ωB97M-V": {"on_each_member's_sign": {"agree": 3, "disagree": 0}, "on_each_pair's_order": {"agree": 1, "disagree": 0, "too_close_to_tell": 2}, "mean_difference": -2.4, "mean_absolute_difference_as_percent_of_the_mean_size": 4.4, "mean_absolute_difference_in_changes_between_members_as_percent_of_their_mean_size": 79.7}, "ωB97M-V in C-PCM against ωB97M-V": {"on_each_member's_sign": {"agree": 3, "disagree": 0}, "on_each_pair's_order": {"agree": 1, "disagree": 0, "too_close_to_tell": 2}, "mean_difference": 7.3, "mean_absolute_difference_as_percent_of_the_mean_size": 13.4, "mean_absolute_difference_in_changes_between_members_as_percent_of_their_mean_size": 98.6}}}]}